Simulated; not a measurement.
{"material": "F-43m GaP(110) on P4₂/m PdS(110)", "family": "junctions of semiconductors and insulators", "design": {"substrate": "PdS", "film": "GaP", "fit": 1}, "method": "One abrupt interface between two stoichiometric slabs in vacuum, at 0 K, with the film strained to the substrate. Indices are on the axes of each space group's standard setting. Each crystal was relaxed beforehand in r²SCAN+rVV10 in VASP. The learned potential PET-MAD ranked its faces and endings, and with D3 chose the arrangement, and but for magnetic metals and some other magnets set the film's thinning and inner displacements and each slab's far face, which DFT holds as they are. r²SCAN+rVV10 in our DFT code (PAW, 480 eV, dipole correction) relaxed up to 6 Å on each side of the interface, and the same atoms of each slab alone, for up to three pairs of endings. The values are those of the pair with the highest work of separation less the cost of its two cuts, which is the potential's less what the bare slabs gain in DFT. Band edges are those of the unstrained bulk crystals in HSE06, plus any spin–orbit shift from r²SCAN in VASP, lined up by the atoms' potentials in each slab's middle, and followed to the interface along any field there.", "check_against_measurements": {"summary": "The valence offsets were compared with published measurements on 103 pairs, whatever face was measured, and the conduction offsets on 40, many of them derived from measured gaps. They were 0.91 and 0.93 eV off (root mean square). Half of the valence offsets were within 0.38 eV, but 19 missed by over 1 eV, and the worst by 3.9 eV. Sorted afterwards, those with a face that is said to be made neutral by a partly filled plane, or with a warning of a field, did no better than predicting no change, and those with a gap of over 6 eV were about 1.2 eV off. The work and the dipole are unchecked. About a fifth of the library was added after this comparison: most of its magnets, ordered alloys and semimetals, every crystal of over 24 atoms, and those with Pr, Nd or a noble gas.", "properties": {"valence offset": {"bar": "missed, with a mean error in a change of 0.92 eV, against a bar of 0.35 and 1.76 for predicting no change", "least_change_taken_as_resolved": "0.95 eV"}, "conduction offset": {"bar": "missed, with a mean error in a change of 0.70 eV, against a bar of 0.35 and 1.42 for predicting no change", "least_change_taken_as_resolved": "0.95 eV"}}}, "known_limit": "Our DFT code often warns that a k-mesh, which is shifted off Γ, lacks the crystal's symmetry. For 107 bulk crystals with that warning, the HSE06 gaps were within 0.1 eV of VASP's. Its effect on the slabs is untested.", "warnings": ["Nothing tests how far the two crystals would react in time, or whether this interface could be grown. Other faces, endings or oxygen contents can give very different values."], "caution": "Some of these results are doubtful; see the notes after them.", "substrate": {"formula": "PdS", "space_group": "P4_2/m", "lattice_lengths_A": [6.448, 6.448, 6.615], "face": "(110)", "cells_in_the_ending": 1, "outer_planes_before_relaxing": "PdS₂, Pd₂ at 1.2 Å, S₂ at 1.8 Å, Pd₂ at 2.3 Å (the cut goes through a plane of Pd₂S₄, and leaves it partly filled, with PdS₂)", "on_the_relaxed_bare_face": "each element's outermost atom lies at a depth of 0.0 Å for S and 0.4 Å for Pd", "hse06_gap_eV": 0.88, "r2scan_rvv10_gap_without_spin_orbit_coupling_eV": 0.17, "spin_orbit_coupling_included": true, "bare_ionisation_energy_eV": 6.85, "bare_electron_affinity_eV": 5.97}, "film": {"formula": "GaP", "space_group": "F-43m", "lattice_lengths_A": [5.434, 5.434, 5.434], "face": "(110)", "cells_in_the_ending": 1, "outer_planes_before_relaxing": "GaP, GaP at 1.9 Å", "on_the_relaxed_bare_face": "each element's outermost atom lies at a depth of 0.0 Å for P and 0.6 Å for Ga", "note": "The lattice lengths are the unstrained crystal's, and the bare levels the strained film's.", "hse06_gap_eV": 2.21, "r2scan_rvv10_gap_without_spin_orbit_coupling_eV": 1.79, "spin_orbit_coupling_included": true, "bare_ionisation_energy_eV": 5.68, "bare_electron_affinity_eV": 3.47}, "fit": "3 cells of GaP(110) on 1 of PdS(110), with [1-1-2] along [001], in 60.3 Å² and 140 atoms; the film is strained by −0.6% and −3.1% in the plane and +1.1% along its normal", "values": {"valence_offset_eV": 0.46, "conduction_offset_eV": 1.79, "work_of_separation_J_per_m2": 0.96, "shortest_distance_across_A": 2.11, "interface_dipole_eV": -0.71, "alignment": "staggered (type II), with the lower conduction edge in PdS and the higher valence edge in GaP"}, "standard_errors": {}, "definitions": {"valence_offset_eV": "The film's valence edge less the substrate's.", "conduction_offset_eV": "The film's conduction edge less the substrate's.", "work_of_separation_J_per_m2": "The energy to part the interface into two relaxed slabs, with the film still strained.", "shortest_distance_across_A": "The shortest distance between an atom of the substrate and one of the film.", "interface_dipole_eV": "How far joining raises the film's levels against the substrate's, from where a common vacuum level puts them."}, "search": ["the learned potential PET-MAD, with D3's dispersion, relaxed 32 placings, and has a work of separation of 0.93 J/m² for this one", "PdS ends, before relaxing and in one cell of its face, in PdS₂, Pd₂ at 1.2 Å, S₂ at 1.8 Å, Pd₂ at 2.3 Å (the cut goes through a plane of Pd₂S₄, and leaves it partly filled, with PdS₂)", "GaP ends, before relaxing and in one cell of its face, in GaP, GaP at 1.9 Å"], "other_endings": [], "bonding": "shortest distance across 2.11 Å (P–S, the film's atom first); contacts within 1.17 times their covalent radii and 0.7 Å of both atoms' shortest: P–S 1.7 per nm² at 2.11 Å, Ga–S 1.7 per nm² at 2.26 Å, P–Pd 3.3 per nm² at 2.44–2.66 Å, Ga–Pd 1.7 per nm² at 2.56 Å", "structure": {"cell_A": [[6.615, 0.0, 0.0], [0.0, 9.119, 0.0], [0.0, 0.0, 56.0]], "symbols": "Pd S S Pd Pd S S Pd Pd S S Pd Pd S S Pd Pd S S Pd Pd S S Pd Pd S S Pd Pd S S Pd Pd S S Pd Pd S S Pd Pd S S Pd Pd S S Pd Pd S S Pd Pd S S Pd Pd S S Pd Pd S S Pd Pd S S Pd Pd S S Pd Pd S S Pd Pd S S Pd Ga P Ga P Ga P Ga P Ga P Ga P Ga P Ga P Ga P Ga P Ga P Ga P Ga P Ga P Ga P Ga P Ga P Ga P Ga P Ga P Ga P Ga P Ga P Ga P Ga P Ga P Ga P Ga P Ga P Ga P", "substrate_atoms": 80, "positions_from_the_learned_potential_A": [[6.62, 6.39, 8.07], [5.04, 5.09, 7.05], [1.57, 5.09, 7.05], [6.61, 3.59, 8.1], [3.31, 5.82, 8.42], [1.78, 2.26, 8.69], [4.83, 2.26, 8.68], [5.06, 0.11, 9.4], [1.55, 0.11, 9.4], [4.91, 6.94, 9.79], [1.7, 6.94, 9.79], [3.31, 3.32, 10.14], [6.61, 5.56, 10.67], [1.55, 4.03, 11.56], [5.07, 4.03, 11.55], [6.61, 2.31, 11.57], [3.31, 6.83, 11.56], [5.11, 0.57, 11.64], [1.5, 0.57, 11.64], [0.0, 8.16, 12.6], [3.31, 1.25, 12.89], [1.79, 6.84, 13.33], [4.82, 6.84, 13.33], [4.96, 4.56, 13.85], [1.65, 4.56, 13.85], [4.82, 2.27, 14.37], [1.79, 2.27, 14.37], [3.31, 7.87, 14.81], [0.0, 0.96, 15.1], [1.52, 8.6, 16.13], [5.1, 8.6, 16.13], [0.0, 6.84, 16.13], [3.31, 2.28, 16.13], [5.1, 5.08, 16.14], [1.52, 5.08, 16.14], [0.0, 3.6, 17.16], [3.31, 5.81, 17.45], [1.79, 2.28, 17.89], [4.82, 2.28, 17.89], [4.96, 0.0, 18.41], [1.65, 0.0, 18.41], [4.82, 6.83, 18.93], [1.79, 6.83, 18.93], [3.31, 3.31, 19.37], [0.0, 5.52, 19.66], [1.52, 4.04, 20.69], [5.1, 4.04, 20.69], [0.0, 2.28, 20.69], [3.31, 6.84, 20.69], [5.1, 0.52, 20.7], [1.52, 0.52, 20.7], [0.0, 8.16, 21.72], [3.31, 1.25, 22.01], [1.79, 6.84, 22.45], [4.82, 6.84, 22.45], [4.96, 4.56, 22.97], [1.65, 4.56, 22.97], [4.82, 2.27, 23.49], [1.79, 2.27, 23.49], [3.31, 7.87, 23.93], [6.61, 0.94, 24.17], [1.5, 8.54, 25.18], [5.12, 8.57, 25.19], [0.0, 6.81, 25.27], [3.3, 2.26, 25.23], [5.08, 5.09, 25.29], [1.54, 5.07, 25.3], [6.59, 3.6, 26.3], [3.33, 5.82, 26.66], [1.67, 2.11, 26.9], [4.83, 2.26, 26.99], [5.01, 0.0, 27.45], [1.58, 8.99, 27.45], [4.85, 6.95, 28.1], [1.81, 6.81, 28.17], [3.15, 3.18, 28.3], [6.56, 5.47, 28.93], [1.26, 3.53, 29.64], [4.61, 4.39, 29.61], [3.22, 8.02, 29.63], [3.05, 8.93, 48.33], [1.01, 0.65, 48.95], [0.06, 0.02, 46.86], [4.46, 0.75, 46.75], [3.35, 0.02, 44.81], [1.13, 0.74, 44.86], [0.05, 0.03, 42.9], [4.45, 0.76, 42.9], [3.36, 0.03, 40.96], [1.15, 0.76, 40.96], [0.05, 0.03, 39.02], [4.45, 0.76, 39.02], [3.36, 0.03, 37.07], [1.15, 0.76, 37.07], [0.06, 0.02, 35.13], [4.46, 0.77, 35.13], [3.4, 0.06, 33.16], [1.14, 0.77, 33.15], [6.4, 8.94, 31.52], [4.28, 0.57, 31.01], [5.25, 5.89, 48.33], [3.21, 6.73, 48.95], [2.27, 6.1, 46.86], [0.04, 6.83, 46.75], [5.55, 6.1, 44.81], [3.33, 6.82, 44.86], [2.26, 6.11, 42.9], [0.04, 6.84, 42.9], [5.57, 6.11, 40.96], [3.35, 6.84, 40.96], [2.26, 6.11, 39.02], [0.04, 6.84, 39.02], [5.57, 6.11, 37.07], [3.35, 6.84, 37.07], [2.27, 6.1, 35.15], [0.06, 6.82, 35.11], [5.64, 6.07, 33.12], [3.46, 6.88, 33.29], [2.36, 6.36, 31.34], [0.08, 6.72, 31.1], [0.84, 2.85, 48.33], [5.42, 3.69, 48.95], [4.47, 3.06, 46.86], [2.25, 3.79, 46.75], [1.14, 3.06, 44.81], [5.54, 3.78, 44.86], [4.46, 3.07, 42.9], [2.25, 3.8, 42.9], [1.16, 3.07, 40.96], [5.56, 3.8, 40.96], [4.46, 3.07, 39.02], [2.25, 3.8, 39.02], [1.16, 3.07, 37.07], [5.56, 3.8, 37.07], [4.44, 3.07, 35.16], [2.22, 3.79, 35.15], [1.05, 3.08, 33.25], [5.46, 3.74, 33.19], [4.33, 2.92, 31.29], [2.21, 3.99, 31.45]], "relaxed_positions_A": [[6.62, 6.39, 8.07], [5.04, 5.09, 7.05], [1.57, 5.09, 7.05], [6.61, 3.59, 8.1], [3.31, 5.82, 8.42], [1.78, 2.26, 8.69], [4.83, 2.26, 8.68], [5.06, 0.11, 9.4], [1.55, 0.11, 9.4], [4.91, 6.94, 9.79], [1.7, 6.94, 9.79], [3.31, 3.32, 10.14], [6.61, 5.56, 10.67], [1.55, 4.03, 11.56], [5.07, 4.03, 11.55], [6.61, 2.31, 11.57], [3.31, 6.83, 11.56], [5.11, 0.57, 11.64], [1.5, 0.57, 11.64], [0.0, 8.16, 12.6], [3.31, 1.25, 12.89], [1.79, 6.84, 13.33], [4.82, 6.84, 13.33], [4.96, 4.56, 13.85], [1.65, 4.56, 13.85], [4.82, 2.27, 14.37], [1.79, 2.27, 14.37], [3.31, 7.87, 14.81], [0.0, 0.96, 15.1], [1.52, 8.6, 16.13], [5.1, 8.6, 16.13], [0.0, 6.84, 16.13], [3.31, 2.28, 16.13], [5.1, 5.08, 16.14], [1.52, 5.08, 16.14], [0.0, 3.6, 17.16], [3.31, 5.81, 17.45], [1.79, 2.28, 17.89], [4.82, 2.28, 17.89], [4.96, 0.0, 18.41], [1.65, 0.0, 18.41], [4.82, 6.83, 18.93], [1.79, 6.83, 18.93], [3.31, 3.31, 19.37], [0.0, 5.52, 19.66], [1.52, 4.04, 20.69], [5.1, 4.04, 20.69], [0.0, 2.28, 20.69], [3.31, 6.84, 20.69], [5.1, 0.52, 20.7], [1.52, 0.52, 20.7], [0.0, 8.16, 21.72], [3.31, 1.25, 22.01], [1.79, 6.84, 22.45], [4.82, 6.84, 22.45], [4.96, 4.56, 22.97], [1.65, 4.56, 22.97], [4.82, 2.27, 23.49], [1.79, 2.27, 23.49], [3.31, 7.87, 23.93], [6.62, 0.93, 24.16], [1.49, 8.54, 25.18], [5.13, 8.55, 25.18], [0.01, 6.79, 25.28], [3.3, 2.22, 25.24], [5.09, 5.05, 25.29], [1.55, 5.04, 25.3], [6.6, 3.54, 26.27], [3.34, 5.8, 26.66], [1.68, 2.07, 26.92], [4.86, 2.2, 27.0], [5.08, -0.07, 27.42], [1.52, 8.96, 27.45], [4.89, 6.89, 28.08], [1.83, 6.78, 28.18], [3.18, 3.16, 28.27], [6.61, 5.41, 28.85], [1.28, 3.52, 29.64], [4.66, 4.37, 29.57], [3.23, 8.08, 29.58], [3.03, 9.0, 48.36], [0.99, 0.73, 48.98], [0.05, 0.1, 46.89], [4.44, 0.83, 46.79], [3.33, 0.09, 44.85], [1.11, 0.82, 44.89], [0.04, 0.1, 42.93], [4.44, 0.83, 42.93], [3.35, 0.1, 40.99], [1.13, 0.83, 40.99], [0.04, 0.1, 39.05], [4.44, 0.83, 39.05], [3.35, 0.1, 37.11], [1.13, 0.83, 37.11], [0.04, 0.1, 35.15], [4.44, 0.84, 35.16], [3.37, 0.14, 33.19], [1.13, 0.86, 33.18], [6.36, 9.02, 31.56], [4.24, 0.64, 31.04], [5.24, 5.96, 48.36], [3.2, 6.81, 48.98], [2.25, 6.18, 46.89], [0.03, 6.9, 46.79], [5.54, 6.17, 44.85], [3.32, 6.9, 44.89], [2.25, 6.18, 42.93], [0.03, 6.91, 42.93], [5.55, 6.18, 40.99], [3.34, 6.91, 40.99], [2.25, 6.18, 39.05], [0.03, 6.91, 39.05], [5.55, 6.18, 37.11], [3.34, 6.91, 37.11], [2.25, 6.18, 35.18], [0.03, 6.89, 35.14], [5.61, 6.17, 33.14], [3.42, 6.95, 33.3], [2.29, 6.48, 31.34], [0.0, 6.81, 31.11], [0.83, 2.92, 48.36], [5.4, 3.77, 48.98], [4.46, 3.14, 46.89], [2.24, 3.86, 46.79], [1.13, 3.13, 44.85], [5.52, 3.86, 44.89], [4.45, 3.14, 42.93], [2.24, 3.87, 42.93], [1.14, 3.14, 40.99], [5.54, 3.87, 40.99], [4.45, 3.14, 39.05], [2.24, 3.87, 39.05], [1.14, 3.14, 37.11], [5.54, 3.87, 37.11], [4.43, 3.15, 35.19], [2.22, 3.87, 35.17], [1.06, 3.18, 33.25], [5.46, 3.83, 33.21], [4.34, 2.98, 31.32], [2.23, 4.09, 31.43]], "largest_force_eV_per_A": 0.026}, "notes_on_the_results": {"warnings": ["PdS's bare levels, and so the dipole, are those of its partly filled plane, and may be far from a real surface's. So may the line-up, where the crystals hardly bond.", "The joined cell has rearranged, moving an atom of Pd in PdS by 1.3 Å, and another search could end elsewhere."]}, "run_times": ["structure search with the learned potential PET-MAD and D3 (140 atoms): 186 s on 16 vCPUs (Intel Xeon).", "r²SCAN+rVV10 potentials and edges of a bulk crystal in our DFT code, 2 runs (2 to 16 atoms): 3 to 8 s each on 16 vCPUs (AMD EPYC, Intel Xeon).", "HSE06 band edges of a bulk crystal in our DFT code, 2 runs (2 to 16 atoms): 8 to 10 s each on 16 vCPUs (AMD EPYC, Intel Xeon).", "r²SCAN+rVV10 relaxation of a slab in our DFT code, 3 runs (60 to 140 atoms): 25 to 614 s each on 16 vCPUs (AMD EPYC).", "r²SCAN+rVV10 single point of a slab in our DFT code, 3 runs (60 to 140 atoms): 71 to 764 s each on 16 vCPUs (Intel Xeon)."]}